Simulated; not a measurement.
{"series": "Adsorption of the disubstituted silanes, SiH2X2, on a free monolayer of MoS₂", "what_changes": "the group X", "about": "These values are gathered from the members' own records, and the series may have further members that aren't given here. A pair of members is compared in the methods that have both. The methods disagree on it if two put it in opposite orders, each by more than any stated margin, and it's otherwise too close to tell if one is within that margin. Signs are counted likewise. A percentage is null where the mean size is within the margin. Agreement between methods doesn't show that they're right.", "quantities": [{"quantity": "adsorption energy, in eV", "methods_and_checks": ["Plane-wave PAW DFT, with one adsorbate in a periodic slab's cell. A learned potential proposed the poses, r²SCAN+rVV10 relaxed the best, and the other functionals took its lowest structure, which they relaxed again on metals and left as it was elsewhere, so another form may be lower in them. Each value is for the lowest structure found in which the adsorbate stays whole, counted from the clean slab and the free adsorbate, and is negative for binding. A member that reacted in every start, or in effect in its lowest structure, is missing. Reactions weren't searched for and no barrier was calculated, so a member with no remark on a lower product may be only metastable too. Members can also differ in their cell, as each one's coverage shows, and unlike surfaces in their slab's thickness and in how fully they're ended."], "members": [{"member": "SiH2Cl2", "note": "0.7 per nm²; no bond to the surface; its class is unchecked against measurements", "r²SCAN+rVV10": -0.32, "rev-vdW-DF2": -0.32, "RPBE-D3": -0.36, "HSE06-D3": -0.52, "ωB97M-V": -0.4}, {"member": "SiH2I2", "note": "0.7 per nm²; no bond to the surface; its class is unchecked against measurements", "r²SCAN+rVV10": -0.43, "rev-vdW-DF2": -0.43, "RPBE-D3": -0.51, "HSE06-D3": -0.79, "ωB97M-V": -0.55}, {"member": "SiH2(NMe2)2", "note": "0.7 per nm²; no bond to the surface; its class is unchecked against measurements", "r²SCAN+rVV10": -0.46, "rev-vdW-DF2": -0.47, "RPBE-D3": -0.53, "HSE06-D3": -0.67, "ωB97M-V": -0.58}, {"member": "SiH2(NEt2)2", "note": "0.7 per nm²; no bond to the surface; its class is unchecked against measurements", "r²SCAN+rVV10": -0.68, "rev-vdW-DF2": -0.68, "RPBE-D3": -0.77, "HSE06-D3": -0.97, "ωB97M-V": -0.83}, {"member": "SiH2(NHtBu)2", "note": "0.7 per nm²; no bond to the surface; its class is unchecked against measurements", "r²SCAN+rVV10": -0.65, "rev-vdW-DF2": -0.63, "RPBE-D3": -0.73, "HSE06-D3": -0.93, "ωB97M-V": -0.81}], "agreement": {"margin": 0.05, "all methods": {"on_each_member's_sign": {"agree": 5, "disagree": 0}, "on_each_pair's_order": {"agree": 8, "disagree": 0, "too_close_to_tell": 2}}, "rev-vdW-DF2 against r²SCAN+rVV10": {"on_each_member's_sign": {"agree": 5, "disagree": 0}, "on_each_pair's_order": {"agree": 8, "disagree": 0, "too_close_to_tell": 2}, "mean_difference": 0.002, "mean_absolute_difference_as_percent_of_the_mean_size": 1.2, "mean_absolute_difference_in_changes_between_members_as_percent_of_their_mean_size": 6.4}, "RPBE-D3 against r²SCAN+rVV10": {"on_each_member's_sign": {"agree": 5, "disagree": 0}, "on_each_pair's_order": {"agree": 8, "disagree": 0, "too_close_to_tell": 2}, "mean_difference": -0.072, "mean_absolute_difference_as_percent_of_the_mean_size": 14.2, "mean_absolute_difference_in_changes_between_members_as_percent_of_their_mean_size": 11.7}, "HSE06-D3 against r²SCAN+rVV10": {"on_each_member's_sign": {"agree": 5, "disagree": 0}, "on_each_pair's_order": {"agree": 8, "disagree": 0, "too_close_to_tell": 2}, "mean_difference": -0.268, "mean_absolute_difference_as_percent_of_the_mean_size": 52.8, "mean_absolute_difference_in_changes_between_members_as_percent_of_their_mean_size": 42.6}, "ωB97M-V against r²SCAN+rVV10": {"on_each_member's_sign": {"agree": 5, "disagree": 0}, "on_each_pair's_order": {"agree": 8, "disagree": 0, "too_close_to_tell": 2}, "mean_difference": -0.126, "mean_absolute_difference_as_percent_of_the_mean_size": 24.8, "mean_absolute_difference_in_changes_between_members_as_percent_of_their_mean_size": 20.2}}}]}